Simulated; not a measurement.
{"formula": "Y5In2As", "space_group": "I4/mcm", "property": "plasma frequency and Fermi velocity", "method": {"name": "r²SCAN", "program": "The DFT code and BoltzTraP2 26.3.1", "known_error": "In our tests on 28 metals, its plasma frequencies missed the measured ones by 13% in the median and were mostly too high, most of all in the magnets Fe and FeSn, at 1.7 and 2.6 times the measured."}, "notes": ["BoltzTraP2 interpolated the bands from 126 irreducible k-points. The sums over the Fermi surface are at 300 K, without spin–orbit coupling. The plasma frequency is Drude's, unscreened. All electrons are taken to have one mean free path λ, which isn't calculated. Correlations that make electrons heavier are left out."], "structure": {"cell": {"a": 8.351, "c": 12.48}, "sites": [["Y", "4c", 0, 0, 0], ["Y", "16l", 0.1566, 0.6566, 0.1519], ["In", "8h", 0.3574, 0.8574, 0], ["As", "4a", 0, 0, 0.25]], "relaxed_in": "r²SCAN", "starting_structure": "a guess, made by putting other elements into a known structure and scaling its cell"}, "values": {"plasma_frequency_eV": 1.77, "rms_fermi_velocity_1e5_m_per_s": 2.34, "resistivity_times_mean_free_path_1e-16_ohm_m2": 40.3, "lowest_plasma_frequency_eV": 1.74, "highest_plasma_frequency_eV": 1.78, "resistivity_times_mean_free_path_along_best_axis_1e-16_ohm_m2": 39.6, "resistivity_times_mean_free_path_along_worst_axis_1e-16_ohm_m2": 41.7}, "ground_state": {"method": "r²SCAN", "program": "dft", "energy_above_hull_meV_per_atom": 156, "magnetic_order": "none"}, "notes_on_the_results": {"notes": ["The plasma frequency is 1.78 eV in the ab plane and 1.74 along c, with a root mean square of 1.77. On their own k-mesh, these sums have 0.60 states per eV and atom at the Fermi level.", "The resistivity times λ is 39.6 × 10⁻¹⁶ Ω m² in the ab plane and 41.7 along c, with a harmonic mean of 40.3."]}, "run_times": {"this_property": ["r²SCAN single point with band energies, 5 runs (16 atoms, 5×5×5 k-mesh): from 7 s (bands at 27 k-points) to 62 s (bands at 320 k-points) on 16 vCPUs, summing to 2.5 min.", "BoltzTraP2, band interpolation and Boltzmann transport, 3 runs (16 atoms): from 3 s (8 bands, 27 irreducible k-points) to 4 s (9 bands, 59 irreducible k-points) on 4 vCPUs (AMD EPYC), summing to 10 s.", "Together these used 41 vCPU-minutes."]}}